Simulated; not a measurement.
{"formula": "RhIr3Si4", "space_group": "Pm", "property": "plasma frequency and Fermi velocity", "method": {"name": "r²SCAN", "program": "The DFT code and BoltzTraP2 26.3.1", "known_error": "In our tests on 28 metals, its plasma frequencies missed the measured ones by 13% in the median and were mostly too high, most of all in the magnets Fe and FeSn, at 1.7 and 2.6 times the measured."}, "notes": ["BoltzTraP2 interpolated the bands from 1342 irreducible k-points. The sums over the Fermi surface are at 300 K, without spin–orbit coupling. The plasma frequency is Drude's, unscreened. All electrons are taken to have one mean free path λ, which isn't calculated. Correlations that make electrons heavier are left out.", "These are the figures of the magnetic order that is given, and can change much with that order."], "caution": "The crystal's structure or ground state is in some doubt; see the notes after the results.", "values": {"plasma_frequency_eV": 2.18, "rms_fermi_velocity_1e5_m_per_s": 3.82, "resistivity_times_mean_free_path_1e-16_ohm_m2": 42.0, "lowest_plasma_frequency_eV": 1.26, "highest_plasma_frequency_eV": 3.05, "resistivity_times_mean_free_path_along_best_axis_1e-16_ohm_m2": 22.6, "resistivity_times_mean_free_path_along_worst_axis_1e-16_ohm_m2": 115, "spin_polarisation_of_current_percent": 37}, "structure": {"cell": {"a": 5.558, "b": 3.175, "c": 6.333, "beta": 89.92}, "sites": [["Rh", "1a", 0, 0, 0], ["Ir", "1a", 0.5006, 0, 0.0891], ["Ir", "1b", -0.0013, 0.5, 0.591], ["Ir", "1b", 0.499, 0.5, 0.4991], ["Si", "1a", 0.1818, 0, 0.3529], ["Si", "1a", 0.6827, 0, 0.7359], ["Si", "1b", 0.3158, 0.5, 0.8549], ["Si", "1b", 0.8178, 0.5, 0.2323]], "relaxed_in": "r²SCAN", "starting_structure": "a guess, made by putting other elements into another crystal's structure, and relaxing or resizing it with learned potentials"}, "ground_state": {"method": "r²SCAN", "program": "dft", "energy_above_hull_meV_per_atom": 0, "magnetic_order": "ferrimagnetic", "kind_of_order_is_decided_in_this_method": false}, "notes_on_the_results": {"notes": ["The plasma frequency is 3.05 eV along b, 1.83 along c and 1.26 along a, with a root mean square of 2.18.", "The resistivity times λ is 22.6 × 10⁻¹⁶ Ω m² along b, 54.5 along c and 115 along a, with a harmonic mean of 42.0.", "The mean plasma frequency is 1.80 eV for the majority spin and 1.23 eV for the minority spin, which add in squares. In these sums the two spins have 0.10 and 0.07 states per eV and atom, with root-mean-square velocities of 4.17 and 3.28 × 10⁵ m/s. With one relaxation time, the current's spin polarisation is 37%, in favour of the majority spin.", "The remaining notes are on the crystal's structure and ground state.", "DFT often gives a metal weak moments that the real one lacks, so this one's may not be real."]}, "run_times": {"this_property": ["r²SCAN single point with band energies, 6 runs (8 atoms, 792 k-points, spin-polarised): from 25 s to 51 s (both of those: bands at 320 k-points) on 16 vCPUs (AMD EPYC), summing to 4.2 min.", "BoltzTraP2, band interpolation and Boltzmann transport, 3 runs (8 atoms, 8 bands): from 3 s (186 irreducible k-points) to 11 s (1,342 irreducible k-points) on 4 vCPUs (AMD EPYC), summing to 18 s.", "Together these used 68 vCPU-minutes."]}}